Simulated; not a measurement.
{"formula": "BaTcF6", "space_group": "R-3", "property": "effective masses", "method": {"name": "r²SCAN without spin–orbit coupling or phonons, as the bare bands' conductivity masses, averaged over each edge's carriers at 300 K", "program": "The DFT code and BoltzTraP2 26.3.1"}, "notes": ["A carrier's mass is the harmonic mean over directions.", "The distance to the next band is the least at one k-point, among the states within 0.1 eV of the edge.", "A density-of-states mass is that of one band with both spins which would hold as many carriers.", "The moments are held in their order, which a real crystal may have lost at 300 K. Another order, even of nearly the same energy, can halve or double a heavy mass.", "Coordinates of k are in the reciprocal axes of the conventional cell.", "The remaining notes are on the crystal's structure and ground state.", "r²SCAN can choose the wrong magnetic order, or give one to a crystal that really has none."], "caution": "Some of these results are doubtful; see the notes after them.", "structure": {"cell": {"a": 7.385, "c": 7.293}, "sites": [["Ba", "3a", 0, 0, 0], ["Tc", "3b", 0, 0, 0.5], ["F", "18f", 0.0691, 0.2326, 0.6644]], "relaxed_in": "r²SCAN", "starting_structure": "a guess, made by putting other elements into another crystal's structure, and relaxing or resizing it with learned potentials"}, "values": {"electron_mass_mₑ": 9.8, "electron_masses_by_direction_mₑ": {"in the ab plane": 9.5, "along c": 10}, "electron_density_of_states_mass_mₑ": 9.0, "effective_density_of_conduction_states_at_300_K_per_cm3": 6.7e+20, "conduction_bottom_at": "zone-boundary point k = (0.5, 0.5, 0)", "distance_to_the_next_conduction_band_of_its_spin_eV": 0.02, "distance_to_the_conduction_bottom_of_the_other_spin_eV": 1.42, "hole_mass_mₑ": 17, "hole_masses_by_direction_mₑ": {"in the ab plane": 17, "along c": 19}, "hole_density_of_states_mass_mₑ": 22, "effective_density_of_valence_states_at_300_K_per_cm3": 2.5e+21, "valence_top_at": "zone-boundary point k = (0.5, 0, 0.5)", "distance_to_the_next_valence_band_of_its_spin_eV": 0.0, "distance_to_the_valence_top_of_the_other_spin_eV": 2.53}, "ground_state": {"method": "r²SCAN", "program": "dft", "energy_above_hull_meV_per_atom": 0, "magnetic_order": "ferromagnetic", "kind_of_order_is_decided_in_this_method": false}, "notes_on_the_results": {"notes": ["The remaining notes are on the crystal's structure and ground state.", "Learned potentials relaxed some other structures of this formula and put them higher, and DFT didn't calculate them, so one may still be lower.", "The magnetic order is undecided, since the lowest states are too close to rank with confidence.", "The gap depends on the order: in r²SCAN and on the same k-points, another state, with opposed spins and no net moment, has a gap that is 0.06 eV wider.", "Without a U, the gap in r²SCAN of a compound with moments on an open d shell can be several times too narrow."], "on_the_method": {"known_error": "We have no test on magnets or on bands as narrow as its electrons' and holes', whose masses depend strongly on the functional, and whose real carriers often hop as small polarons."}}, "run_times": {"this_property": ["r²SCAN single point with band energies, 4 runs (8 atoms, 432 k-points, spin-polarised): from 10 s (bands at 96 k-points) to 14 s (bands at 320 k-points) on 16 vCPUs (AMD EPYC), summing to 44 s.", "BoltzTraP2, band interpolation and Boltzmann transport (8 atoms, 6 bands, 351 irreducible k-points): 8 s on 4 vCPUs (Intel Xeon).", "Together these used 12 vCPU-minutes."]}}